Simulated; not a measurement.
{"series": "The wires of Mo3Si (A15) along [110]", "what_changes": "the diameter, and with it the cross-section's shape and any surplus element", "about": "These values are gathered from the members' own records, and the series may have further members that aren't given here. A pair of members is compared in the methods that have both. The methods disagree on it if two put it in opposite orders, each by more than any stated margin, and it's otherwise too close to tell if one is within that margin. Signs are counted likewise. A percentage is null where the mean size is within the margin. Agreement between methods doesn't show that they're right.", "quantities": [{"quantity": "the ballistic conductance per area along [110], in 1/(fΩ m²)", "methods_and_checks": ["Plane-wave DFT in VASP, for perfect, free-standing cuts through the crystal, relaxed in r²SCAN in their shortest repeat, and scaled to each other method's lattice. PBEsol+SOC has spin–orbit coupling. Sizes are nominal. The ballistic conductance counts the open channels at 300 K, and isn't a resistivity. It hasn't been checked against measurements."], "members": [{"member": "0.43 nm, of Mo5Si2", "note": "It has moments in r²SCAN, unlike the bulk in these runs. r²SCAN tends to overestimate a metal's moments, so they may be too large or spurious. The methods differ by over half on the largest moment, which is part of their spread. In r²SCAN, PBEsol, RPBE and PBEsol+SOC it has a gap, so only thermal carriers conduct, and their number is very unsure, as these functionals usually underestimate gaps. The work function is then counted from within that gap. In r²SCAN a start from larger moments didn't settle or gave no result.", "r²SCAN": 0.0, "PBEsol": 0.0, "RPBE": 0.0, "PBEsol+SOC": 0.0}, {"member": "0.64 nm, of Mo11Si4", "note": "It has moments in r²SCAN, unlike the bulk in these runs. r²SCAN tends to overestimate a metal's moments, so they may be too large or spurious. The methods differ by over half on the largest moment, which is part of their spread. Its moments gain only 6 meV, on few k-points, and weren't checked on denser ones, which removed some such gains in other wires. In r²SCAN the conductance changes by over half within 0.1 eV of the chemical potential, so a small error in the levels would move it much.", "r²SCAN": 0.22, "PBEsol": 0.504, "RPBE": 0.39, "PBEsol+SOC": 0.49}, {"member": "0.87 nm, of Mo21Si7", "r²SCAN": 0.341, "PBEsol": 0.374, "RPBE": 0.348, "PBEsol+SOC": 0.368}], "agreement": {"margin": 0.02, "all methods": {"on_each_member's_sign": {"agree": 2, "disagree": 0, "too_close_to_tell": 1}, "on_each_pair's_order": {"agree": 2, "disagree": 1}}, "PBEsol against r²SCAN": {"on_each_member's_sign": {"agree": 2, "disagree": 0, "too_close_to_tell": 1}, "on_each_pair's_order": {"agree": 2, "disagree": 1}, "mean_difference": 0.106, "mean_absolute_difference_as_percent_of_the_mean_size": 56.5, "mean_absolute_difference_in_changes_between_members_as_percent_of_their_mean_size": 83.3}, "RPBE against r²SCAN": {"on_each_member's_sign": {"agree": 2, "disagree": 0, "too_close_to_tell": 1}, "on_each_pair's_order": {"agree": 2, "disagree": 1}, "mean_difference": 0.059, "mean_absolute_difference_as_percent_of_the_mean_size": 31.6, "mean_absolute_difference_in_changes_between_members_as_percent_of_their_mean_size": 49.9}, "PBEsol+SOC against r²SCAN": {"on_each_member's_sign": {"agree": 2, "disagree": 0, "too_close_to_tell": 1}, "on_each_pair's_order": {"agree": 2, "disagree": 1}, "mean_difference": 0.099, "mean_absolute_difference_as_percent_of_the_mean_size": 52.9, "mean_absolute_difference_in_changes_between_members_as_percent_of_their_mean_size": 79.2}}}, {"quantity": "the excess energy over the bulk and any surplus element, for the nominal surface, in J/m²", "methods_and_checks": ["Plane-wave DFT in VASP, for perfect, free-standing cuts through the crystal, relaxed in r²SCAN in their shortest repeat, and scaled to each other method's lattice. PBEsol+SOC has spin–orbit coupling. Sizes are nominal. The ballistic conductance counts the open channels at 300 K, and isn't a resistivity. It hasn't been checked against measurements."], "members": [{"member": "0.43 nm, of Mo5Si2", "note": "It has moments in r²SCAN, unlike the bulk in these runs. r²SCAN tends to overestimate a metal's moments, so they may be too large or spurious. The methods differ by over half on the largest moment, which is part of their spread. In r²SCAN, PBEsol, RPBE and PBEsol+SOC it has a gap, so only thermal carriers conduct, and their number is very unsure, as these functionals usually underestimate gaps. The work function is then counted from within that gap. In r²SCAN a start from larger moments didn't settle or gave no result.", "r²SCAN": 2.92, "PBEsol": 3.11, "RPBE": 2.51}, {"member": "0.64 nm, of Mo11Si4", "note": "It has moments in r²SCAN, unlike the bulk in these runs. r²SCAN tends to overestimate a metal's moments, so they may be too large or spurious. The methods differ by over half on the largest moment, which is part of their spread. Its moments gain only 6 meV, on few k-points, and weren't checked on denser ones, which removed some such gains in other wires. In r²SCAN the conductance changes by over half within 0.1 eV of the chemical potential, so a small error in the levels would move it much.", "r²SCAN": 2.99, "PBEsol": 3.15, "RPBE": 2.58}, {"member": "0.87 nm, of Mo21Si7", "r²SCAN": 3.08, "PBEsol": 3.24, "RPBE": 2.66}], "agreement": {"margin": 0.03, "all methods": {"on_each_member's_sign": {"agree": 3, "disagree": 0}, "on_each_pair's_order": {"agree": 3, "disagree": 0}}, "PBEsol against r²SCAN": {"on_each_member's_sign": {"agree": 3, "disagree": 0}, "on_each_pair's_order": {"agree": 3, "disagree": 0}, "mean_difference": 0.17, "mean_absolute_difference_as_percent_of_the_mean_size": 5.7, "mean_absolute_difference_in_changes_between_members_as_percent_of_their_mean_size": 18.8}, "RPBE against r²SCAN": {"on_each_member's_sign": {"agree": 3, "disagree": 0}, "on_each_pair's_order": {"agree": 3, "disagree": 0}, "mean_difference": -0.413, "mean_absolute_difference_as_percent_of_the_mean_size": 13.8, "mean_absolute_difference_in_changes_between_members_as_percent_of_their_mean_size": 6.2}}}]}